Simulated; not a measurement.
{"reaction": "SiCl(CH3)2(N(CH3)2) + HCl → SiCl2(CH3)(N(CH3)2) + CH4", "what": "Protolysis in the gas: the Cl of HCl takes the place of CH3 on Si, and that leaves with its H.", "about": "One reaction of two uncharged molecules in the gas. The first is a precursor for atomic layer or chemical vapour deposition, a fragment of one or the product of its earlier exchanges, and the other a co-reactant, etchant, by-product or radical that it may meet. Such reactions run where doses overlap, and are only analogues of those on a surface. The reaction was listed by rule, so the same pair may react faster in another way, and its molecules may never have been made. Each is taken as a monomer, though some, such as BH3 and many of Al's, dimerise. Formulas show which atoms are joined, and no multiple bonds.", "method": {"program": "PySCF 2.15.1, in Gaussian basis sets with density fitting. Elements beyond Kr have scalar-relativistic core potentials, and lighter ones no relativity.", "search": "The learned potential OrbMol-v2 searched each molecule's shapes, conformers and spins. It sought the path from random guesses with the bonds half made, and by drawing the free molecules together, and followed each saddle down on both sides. Isomers of one complex are taken to interconvert freely.", "structures": "The lowest few forms of each molecule and the lowest path's saddles were relaxed in ωB97X-D3(BJ), in def2-TZVP with def2-SVP on C and H. So were that path's intermediates, and the reactants' complex and the deepest one where the potential binds them by over 34 kJ/mol, in one whole spin. That functional also gave the harmonic vibrations (by finite differences), the dipoles, the Mayer bond orders and the Hirshfeld charges, whose free atoms are spherical, spin-restricted Hartree–Fock ones.", "energies": "Single points on those structures in def2-TZVPD, with no counterpoise correction. ωB97M-V is the main method, and each molecule has the spin that is lowest in it. Open shells are unrestricted, and so is a singlet saddle, pair's complex or molecule with a partly filled d shell, where ωB97X-D3(BJ) finds that lower. Those states were tested for stability only in that functional, from which the others start. The d⁰ molecules of Cr, Ru and Os were tested too, unless a doubt says otherwise, but are taken as open shells only where all four functionals prefer that by 8 kJ/mol or more, since exact exchange favours it. Other singlet molecules are restricted and untested. r²SCAN has no exact exchange, and usually puts barriers too low. Spin–orbit coupling is left out, but for the levels of free O, OH and halogen atoms, which are from separate first-order PBE0 runs in our DFT code.", "CCSD(T)": "On restricted Hartree–Fock orbitals with a frozen core, in def2-TZVPP, plus MP2's change on going to def2-QZVPP. It isn't extrapolated to a complete basis. Transition metals' outer s and p shells, and the d shells of Ga to Br and In to I, are correlated in these valence bases with no counterpoise correction, which overbinds their saddles and complexes (by up to 26 kJ/mol, or 39%, in a few tests in MP2).", "thermal_terms": "Ideal gases at 1 bar, of rigid rotors with unscaled harmonic vibrations, each in one conformer. The entropy of modes under about 100 cm⁻¹ is damped by Grimme's formula. All the methods share these terms.", "rates": "Transition-state theory from the free reactants over each saddle, with Eckart's tunnelling. That is in series with their meeting, as hard spheres 5 Å across, and with the products' parting, by detailed balance with such a meeting (or for a single product, with its falling apart at kT/h). They're forward rates, in the limit of high pressure, with any complex in a steady state. An error of 10 kJ/mol changes one eightfold at 300 °C. The shared entropies' error can be tenfold too, and isn't in the spread."}, "known_errors": ["Against measurements on small molecules, ωB97M-V missed three of our five marks. Its reaction enthalpies are off by 7 kJ/mol on average (8%) in 27 cases with no transition metal, which passed, and by 20 (24%) in 14 with one, which missed. Its 16 rates of abstraction are off threefold on average, which passed. Its 12 other rates are off twentyfold, and their changes between like cases by 106%, which missed. The worst are its only two of transition metals: Ti(NMe2)4 with NH3 is ten million times too slow, for no known reason, and Fe(CO)4 with H2, which changes spin, 20,000 times too fast. Its 20 activation energies are off by 7 kJ/mol (42%), which missed. In that order CCSD(T), which lacks that Ti case, is off by 6%, 16%, elevenfold, eightfold and 21%. Four more cases have no calculated rate. Nearly all the rates are of silanes and germanes, and none is of Mo, W, Ru, Rh or Ir, nor of an exchange between centres, a silylation, an addition to an oxo or a transfer of O.", "In 47 random cases with a rate, most of them small, a separate search from other random starts gave one over ten times higher in 1 (2%), by 300,000 times, and over ten times lower in 2.", "DFT refines only the potential's lowest saddle for a stage, unless that fails. "], "molecules": {"SiCl(CH3)2(N(CH3)2)": {"spin": "singlet", "reacting_bonds": ["Si–C 1.86 Å, order 1.16"], "charges_e": ["Si +0.40"], "dipole_D": 2.15, "symmetry_number": 1}, "HCl": {"spin": "singlet", "reacting_bonds": ["H–Cl 1.28 Å, order 0.99"], "dipole_D": 1.26, "symmetry_number": 1}, "SiCl2(CH3)(N(CH3)2)": {"spin": "singlet", "reacting_bonds": ["Si–Cl 2.07 Å, order 1.16"], "charges_e": ["Si +0.39"], "dipole_D": 2.75, "symmetry_number": 1}, "CH4": {"spin": "singlet", "reacting_bonds": ["H–C 1.10 Å, order 1.00"], "dipole_D": 0.0, "symmetry_number": 12}}, "reaction_enthalpy_at_298_K_kJ_mol": {"ωB97M-V": -97.2, "PW6B95-D3(BJ)": -101.9, "PBE0-D3(BJ)": -97.0, "r²SCAN-D4": -101.0, "CCSD(T)": -95.7, "range": "6.2 kJ/mol, 6% of their mean size", "signs": "agree"}, "of_which_zero_point_kJ_mol": 7.4, "reaction_entropy_at_298_K_J_mol_K": 0.1, "ωB97M-V_reaction_free_energy_at_1_bar_kJ_mol": {"100 °C": -97.2, "200 °C": -97.0, "300 °C": -96.5, "400 °C": -95.9}, "paths": [{"whole_spin": "singlet", "tries": 176, "path": "The lowest found. A lower one may exist.", "stages": [{"imaginary_mode_cm-1": "351i", "enthalpy_over_the_free_reactants_at_298_K_kJ_mol": {"ωB97M-V": 150.9, "PW6B95-D3(BJ)": 143.2, "PBE0-D3(BJ)": 139.1, "r²SCAN-D4": 135.8, "CCSD(T)": 162.6, "range": "26.8 kJ/mol, 18% of their mean size", "signs": "agree"}, "of_which_zero_point_kJ_mol": 7.7, "entropy_at_298_K_J_mol_K": -151.4, "parting": ["Si–C 2.20 Å, order 0.57", "H–Cl 1.80 Å, order 0.30"], "forming": ["Si–Cl 2.74 Å, order 0.40", "H–C 1.22 Å, order 0.56"], "other_bonds_between_the_two": ["Si–H 1.85 Å, order 0.15"], "charge_on_the_first_reactants_atoms_e": 0.31, "structure_Å": "C 0.00 0.00 0.00; H -0.27 0.70 -0.80; H -0.91 -0.53 0.34; H 0.69 -0.74 -0.43; N 0.64 0.70 1.11; C 1.07 -0.20 2.17; H 1.59 0.36 2.96; H 1.76 -0.94 1.75; H 0.22 -0.71 2.64; Si 0.54 2.36 1.31; C 1.71 3.34 2.34; H 1.19 4.23 2.73; H 2.56 3.66 1.73; H 2.04 2.76 3.21; C -1.49 3.19 1.17; H -1.16 4.20 0.89; H -2.42 3.28 1.76; H -1.72 2.58 0.29; Cl 0.86 3.11 -0.62; Cl -0.63 1.93 3.75; H -1.06 2.68 2.18"}], "lowest_complexes_found": [{"what": "the reactants' complex", "enthalpy_over_the_free_reactants_at_298_K_kJ_mol": {"ωB97M-V": -35.0, "PW6B95-D3(BJ)": -32.8, "PBE0-D3(BJ)": -45.5, "r²SCAN-D4": -48.2, "range": "15.4 kJ/mol, 38% of their mean size", "signs": "agree"}, "entropy_at_298_K_J_mol_K": -138.0, "parting": ["Si–C 1.85 Å, order 1.19", "H–Cl 1.39 Å, order 0.80"], "forming": ["Si–Cl 3.73 Å, order 0.04", "H–C 3.18 Å, order 0.00"], "other_bonds_between_the_two": ["N–H 1.55 Å, order 0.17"], "charge_on_the_first_reactants_atoms_e": 0.19}]}], "rates": {"°C": [100, 200, 300, 400], "log10_rate_constant_cm3_per_molecule_and_s": {"ωB97M-V": [-35.4, -30.8, -27.7, -25.5], "PW6B95-D3(BJ)": [-34.3, -29.9, -27.0, -24.9], "PBE0-D3(BJ)": [-33.8, -29.5, -26.6, -24.6], "r²SCAN-D4": [-33.3, -29.1, -26.3, -24.4], "CCSD(T)": [-37.0, -32.1, -28.8, -26.5], "range": [3.7, 3.0, 2.5, 2.1]}, "ωB97M-V_log10_chance_per_collision": [-26.0, -21.4, -18.4, -16.3], "ωB97M-V_limited_at_300_°C_by": "a saddle", "ωB97M-V_tunnelling_factor_at_the_highest_saddle": [1.1, 1.0, 1.0, 1.0]}, "run_times": ["search over shapes, conformers and spins, with the learned potential OrbMol-v2, 4 runs (2 to 19 atoms): 9 to 60 s each on 4 vCPUs (AMD EPYC, Intel Xeon).", "ωB97X-D3(BJ) relaxations and vibrations, and single points in four functionals, in PySCF, 2 runs (16 to 19 atoms): 552 to 908 s each on 8 vCPUs (AMD EPYC).", "ωB97X-D3(BJ) relaxations and vibrations, and single points in four functionals, in PySCF, 2 runs (2 to 5 atoms): 8 to 15 s each on 4 vCPUs (AMD EPYC).", "search for a reaction's path, with the learned potential OrbMol-v2, 2 runs (21 atoms): 988 to 1,049 s each on 16 vCPUs (AMD EPYC).", "ωB97X-D3(BJ) saddle search and vibrations, and single points in four functionals, in PySCF (21 atoms): 1,224 s on 8 vCPUs (AMD EPYC).", "ωB97X-D3(BJ) relaxation of a complex, its vibrations, and single points in four functionals, in PySCF (21 atoms): 1,290 s on 8 vCPUs (AMD EPYC).", "CCSD(T) in a triple-zeta basis, and MP2 in that and a quadruple-zeta one, in PySCF (21 atoms): 4,784 s on 32 vCPUs (AMD EPYC).", "CCSD(T) in a triple-zeta basis, and MP2 in that and a quadruple-zeta one, in PySCF, 2 runs (16 to 19 atoms): 2,306 to 3,277 s each on 16 vCPUs (AMD EPYC).", "CCSD(T) in a triple-zeta basis, and MP2 in that and a quadruple-zeta one, in PySCF, 2 runs (2 to 5 atoms): 4 to 7 s each on 4 vCPUs (AMD EPYC)."]}